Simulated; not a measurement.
{"series": "Core-level shifts of the host's atoms around a guest on a site of Zn next to Al on a site of Zn in zinc-blende ZnS", "what_changes": "the guest and the charge, and with them at times the shape or the kind of site", "about": "These values are gathered from the members' own records, and the series may have further members that aren't given here. A pair of members is compared in the methods that have both. The methods disagree on it if two put it in opposite orders, each by more than any stated margin, and it's otherwise too close to tell if one is within that margin. Signs are counted likewise. A percentage is null where the mean size is within the margin. Agreement between methods doesn't show that they're right.", "quantities": [{"quantity": "the S 2p shift of any S that is bonded to H, or else of the defect's own S, or else of the one whose bonds it changes most, or if our count of bonds finds none, of the one within 5.5 Å that has the largest initial-state shift, against its own site in the perfect crystal (or, if it's on none, the mean of the sites), in eV", "methods_and_checks": ["Each is a ΔSCF shift in VASP, with a whole core hole, on r²SCAN's structure in a cell of 216 sites, and is positive for a higher binding energy. A small v is a vacancy. This method missed its lab check: r²SCAN's shifts of hosts' atoms were a mean 56% off those measured for the same bonds at surfaces, at interfaces and in films, mostly too large at charged defects and too small at neutral ones, and its shifts of guests were 89% off. That of Si–H in silicon had the wrong sign, and no metal's line was checked. In our tests on a few gas molecules, the frozen core of this PAW file for S made S 2p shifts about 6% larger than all-electron ΔSCF's in PySCF."], "members": [{"member": "Ag_Zn–Al_Zn(0)", "note": "The S is on or near a site of its own, 2.2 Å from the nearest part of the defect, and has 1 Al at 2.23 Å, 2 Zn at 2.34 Å and 1 Ag at 2.51 Å.", "r²SCAN": 0.04, "HSE06": 0.06, "PBEsol": 0.03}, {"member": "Al_Zn–Al_Zn(0)", "note": "The S is on or near a site of its own, 2.4 Å from the nearest part of the defect, and has 2 Zn at 2.32 Å and 2 Al at 2.38 to 2.39 Å.", "r²SCAN": -0.29, "HSE06": -0.3, "PBEsol": -0.28}], "agreement": {"margin": 0.1, "all methods": {"on_each_member's_sign": {"agree": 1, "disagree": 0, "too_close_to_tell": 1}, "on_each_pair's_order": {"agree": 1, "disagree": 0}}, "HSE06 against r²SCAN": {"on_each_member's_sign": {"agree": 1, "disagree": 0, "too_close_to_tell": 1}, "on_each_pair's_order": {"agree": 1, "disagree": 0}, "mean_difference": 0.005, "mean_absolute_difference_as_percent_of_the_mean_size": 9.1, "mean_absolute_difference_in_changes_between_members_as_percent_of_their_mean_size": 9.1}, "PBEsol against r²SCAN": {"on_each_member's_sign": {"agree": 1, "disagree": 0, "too_close_to_tell": 1}, "on_each_pair's_order": {"agree": 1, "disagree": 0}, "mean_difference": 0.0, "mean_absolute_difference_as_percent_of_the_mean_size": 6.1, "mean_absolute_difference_in_changes_between_members_as_percent_of_their_mean_size": 6.1}}}]}